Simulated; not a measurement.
{"property": "binding of a point defect to a dislocation", "host": "Ir", "host_structure": "fcc", "dislocation": "1/2⟨110⟩ edge dislocation", "burgers_vector": "1/2⟨110⟩, 2.71 Å long", "line": "⟨112⟩", "glide_plane": "{111}", "defect": "Mn in place of Ir", "series": ["Substitutes for Ir, and its vacancy, at the 1/2⟨110⟩ edge dislocation in Ir, by defect", "Mn in place of Ir at the dislocations of Ir, by dislocation", "Substitutional Mn at the 1/2⟨110⟩ edge dislocation in fcc elements, by host"], "definition": "The defect's energy in the perfect crystal less that at its best place found at the core, each over the same cell without it, so that a positive value means attraction. The defect is defined by the atoms added and removed, and may take any shape.", "cell": "A periodic cell of 744 atoms, 9.4 Å long along the line, has two straight dislocations of opposite sign. Each lies 24 Å from the nearest other, and the cell was strained to cancel its mean normal stresses across the line, which leaves shear stresses of up to 1.7 GPa. Like dislocations repeat every 42 Å on a glide plane, which makes a split or spread core narrower than a lone one. One dislocation takes the defect.", "method": "Plane-wave PAW DFT in our DFT code, at 0 K, with no vibrations or spin–orbit coupling. Every run has a cutoff of 330 eV (the middle of its fade, and below the program's default for many elements), with our DFT code's larger frozen core for Ir, and Gaussian smearing of 0.25 eV. PBEsol relaxed the structures, at its own lattice. The values in r²SCAN and RPBE are single points on those, scaled to each one's own volume. Each supercell's energy follows our DFT code's search for lower electronic states, magnetic ones included. The reference is a perfect supercell of 288 atoms with the same length along the line. Forces are under 0.02 eV/Å, with the atoms over 11 Å across the line from the defect held, on a 1×1×2 k-mesh that is shifted by a quarter step. Half-shifted meshes of 1×2×6 and 3×3×7 in the two cells, run from the same moments with no new search, change PBEsol's binding by -0.02 eV, which is added to each method's value. They also decide between places within 0.08 eV.", "search": "At the core the learned potential PET-OMat made 47 relaxations, from unlike sites and from random leaps. DFT relaxed 6 structures: the lowest of those and some sites picked for their strain or bonding. The perfect crystal was searched likewise, with 1 in DFT.", "known_errors": "This kind of calculation narrowly missed its check against measurements. r²SCAN gave 9 of 13 bindings within a factor of 1.5 (median error 18%), while H in Al, N in Fe, O in Ta and Ag in Al were 36 to 70% too weak. Differences between like cases had 13 of 16 signs right, but a median error of 53%, where 50% was allowed. That covers only the hosts Al, Fe, Ni, Cu, Ag, Ta and W. In a test with embedded-atom potentials, this cell bound a vacancy 16% more strongly in Al and 26% more strongly in Cu than a cell over twice as wide. In 5 DFT repeats, a line at least half as long again changed the binding by 0.015 eV (3%) on average. In 11 random cases, a search twice as wide and from another seed changed none by over 0.03 eV (3%). On nine bindings in Al, Cu, Mo and W, eight of them in smaller cells, r²SCAN in VASP differed by 0.012 eV (2%) on average, and by at most 0.035 eV (9%). On 27 in Al, Nb and Ta it differed by 0.029 eV (4%) on average, and most for Fe, whose moments differed too: by 0.12 eV (14%) in Ta, and by 0.23 eV in Nb, where our DFT code found no binding. In 58 tests of r²SCAN, PBEsol and RPBE on small cells, these settings gave forces within 0.5% of those at 600 eV with the default cores.", "binding_energy_eV": {"PBEsol": 0.35, "r²SCAN": 0.35, "RPBE": 0.3}, "agreement": "All find attraction. They span 0.05 eV, or 15% of their mean size.", "by_place": {"about": "PBEsol's binding at each unlike place that it relaxed, on the relaxations' mesh, plus the finer meshes' change of the best place's binding. So the other rows can be 0.1 eV off.", "columns": ["x from the core's middle (Å)", "y", "the clean site's volume (% over the crystal's)", "nearest atoms", "binding (eV)"], "rows": [[1.1, -1.0, -1.8, "12 Ir at 2.51–3.00 Å", 0.35], [-0.2, -1.0, -1.9, "12 Ir at 2.51–2.89 Å", 0.34], [-4.0, -1.0, -2.1, "11 Ir at 2.51–2.73 Å", 0.27], [3.7, -3.2, -3.4, "12 Ir at 2.56–2.71 Å", 0.27], [-3.2, 1.3, 8.3, "12 Ir at 2.57–3.02 Å", 0.11], [18.2, -0.3, 0.0, "12 Ir at 2.67–2.70 Å", -0.01, "between the dislocations"]]}, "structures_in_PBEsol": {"about": "Of the main states. Atoms are given in Å from the guest, with z along the line, and at the core y normal to {111}. The crystal's nearest neighbours are 2.71 Å apart. A Löwdin charge depends on its basis, and suits only a comparison of the two places.", "clean_core": {"atoms_unlike_the_crystal's_by_common_neighbour_analysis_in_4.69_ang_of_line": {"hcp": 8, "other": 9}}, "at_the_core": {"ang_from_the_core's_middle": 1.5, "side": "the extra half-plane's (compressed)", "clean_site's_Voronoi_volume_percent_over_the_crystal's": -1.8, "nearest_atoms": "12 Ir at 2.51–3.00 Å", "ang_off_its_site": 0.0, "host_atoms_that_moved_over_0.3_bonds": 0, "Lowdin_charge_e": 0.39, "moment_added_to_the_cell_muB": 2.0, "guest's_Hirshfeld_moment_muB": 2.27, "atoms": ["Mn 0.00 0.00 0.00", "Ir 2.51 -0.02 0.06", "Ir -2.52 0.00 0.00", "Ir 0.16 2.21 1.27", "Ir 1.26 -0.04 -2.28", "Ir -1.27 0.02 2.30", "Ir -1.27 -2.23 -0.69", "Ir -1.28 0.00 -2.34", "Ir 1.30 -2.24 -0.68", "Ir 1.28 -0.03 2.37", "Ir 0.01 -2.24 1.64", "Ir -1.29 2.25 -1.04", "Ir 1.63 2.26 -1.10", "Ir -2.74 2.26 1.29", "Ir 0.01 -2.25 -3.04", "Ir -2.58 -2.24 1.65", "Ir 2.61 -2.22 1.67"]}, "in_the_perfect_crystal": {"nearest_atoms": "12 Ir at 2.68 Å", "ang_off_its_site": 0.0, "host_atoms_that_moved_over_0.3_bonds": 0, "Lowdin_charge_e": 0.4, "moment_added_to_the_cell_muB": 1.8, "guest's_Hirshfeld_moment_muB": 2.25, "atoms": ["Mn 0.00 0.00 0.00", "Ir 2.68 0.00 0.00", "Ir -2.68 0.00 0.00", "Ir 0.00 -2.19 1.55", "Ir 1.34 0.00 2.32", "Ir -1.34 0.00 2.32", "Ir -1.34 0.00 -2.32", "Ir 1.34 -2.19 -0.78", "Ir 0.00 2.19 -1.55", "Ir 1.34 0.00 -2.32", "Ir -1.34 2.19 0.77", "Ir -1.34 -2.19 -0.78", "Ir 1.34 2.19 0.78", "Ir 2.70 -2.21 1.56", "Ir -2.70 -2.21 1.56", "Ir -2.70 2.21 -1.56", "Ir 2.70 2.21 -1.56", "Ir 0.00 2.21 3.12", "Ir 0.00 -2.21 -3.12"]}}, "run_times": ["PBEsol relaxation of the host alone in the dipole's cell, with a search for lower electronic states, in our DFT code (744 atoms): 332 s on one H200.", "a search of a defect's sites and shapes, with the learned potential PET-OMat, 2 runs (288 to 744 atoms): 55 to 102 s each on 16 vCPUs (AMD EPYC, Intel Xeon).", "PBEsol relaxation of the defect in the dipole's cell, with a search for lower electronic states, in our DFT code, 6 runs (744 atoms): 269 to 361 s each on one H100.", "PBEsol single point of the host alone in the dipole's cell, on a finer mesh, in our DFT code (744 atoms): 140 s on one H100.", "PBEsol single point of the defect in the dipole's cell, on a finer mesh, in our DFT code, 3 runs (744 atoms): 188 to 208 s each on one H100.", "r²SCAN single point of the defect in the dipole's cell, with a search for lower electronic states, in our DFT code (744 atoms): 217 s on one H100.", "r²SCAN single point of the host alone in the dipole's cell, with a search for lower electronic states, in our DFT code (744 atoms): 437 s on one H100.", "RPBE single point of the defect in the dipole's cell, with a search for lower electronic states, in our DFT code (744 atoms): 189 s on one H100.", "RPBE single point of the host alone in the dipole's cell, with a search for lower electronic states, in our DFT code (744 atoms): 259 s on one H100.", "PBEsol relaxation of the host alone in the perfect supercell, with a search for lower electronic states, in our DFT code (288 atoms): 1,248 s on 16 vCPUs (AMD EPYC).", "PBEsol relaxation of the defect in the perfect supercell, with a search for lower electronic states, in our DFT code (288 atoms): 3,291 s on 16 vCPUs (AMD EPYC).", "PBEsol single point of the host alone in the perfect supercell, on a finer mesh, in our DFT code (288 atoms): 49 s on one H200.", "PBEsol single point of the defect in the perfect supercell, on a finer mesh, in our DFT code (288 atoms): 84 s on one H200.", "r²SCAN single point of the defect in the perfect supercell, with a search for lower electronic states, in our DFT code (288 atoms): 1,278 s on 16 vCPUs (AMD EPYC).", "r²SCAN single point of the host alone in the perfect supercell, with a search for lower electronic states, in our DFT code (288 atoms): 2,017 s on 16 vCPUs (AMD EPYC).", "RPBE single point of the defect in the perfect supercell, with a search for lower electronic states, in our DFT code (288 atoms): 1,089 s on 16 vCPUs (AMD EPYC).", "RPBE single point of the host alone in the perfect supercell, with a search for lower electronic states, in our DFT code (288 atoms): 1,355 s on 16 vCPUs (AMD EPYC)."]}